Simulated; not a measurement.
{"property": "how strain changes a point defect's energies", "host": "zinc-blende InP", "formula": "InP", "defect": "Mg on a site of In paired with Se on a site of P", "symbol": "Mg_In–Se_P", "method": "Plane-wave PAW DFT, in a supercell of 256 sites with one k-point away from Γ, Gaussian smearing of 0.01 eV and no symmetry, at 0 K and without vibrations, dispersion or spin–orbit coupling. Each charge starts from its own lowest site, structure and spin, which a search of many sites, rebonded shapes and random moves had found in r²SCAN and HSE06, without strain and with an older build. HSE06 relaxed the atoms to 0.005 eV/Å without strain, and to 0.01 at each strain of the series. DD-r²SCAN and r²SCAN each moved the atoms again, without strain. Each method has its own lattice and elastic constants, and its cutoff's middle is 390 eV in HSE06, 450 eV in DD-r²SCAN and 450 eV in r²SCAN. DD-r²SCAN is a dielectric-dependent global hybrid on r²SCAN, whose 10.3% of exact exchange is the inverse of r²SCAN's optical permittivity. Each relaxed cell was searched for lower electronic states. A strained one starts from the unstrained structure and magnetic order, so another form may come lower under strain. Dipoles come from the stress less the perfect supercell's, averaged over the defect's own symmetry.", "known_error": "Against measurements, and as a share of their mean size, HSE06 missed the volumes of 12 dopants in Si, Ge, GaAs and diamond by 20% on average, the pressure shifts of 16 levels in Si, Ge, GaAs and InP by 19%, and the traceless dipoles of 6 defects in Si and diamond by 26%, with every clear sign right. Most of those levels' shifts are largely the band's own. No other host was checked, and so no oxide or nitride.", "definitions": "Strain and stress are positive in tension. The conventional cell's a lies along x and its b in the plane of x and y, and tensors are listed as xx, yy, zz, yz, xz and xy. The elastic dipole is minus the formation energy's slope in the strain, with the atoms' chemical potentials fixed. The relaxation volume is that energy's slope in the pressure, where 1 Å³ is 6.24 meV/GPa. It's the crystal's change of volume at a fixed number of sites. An atom's listed neighbours are only its nearest, and may leave out bonds that are over about a tenth longer. Under biaxial strain the crystal is a film on the named plane with a free face, and under uniaxial stress a bar along the named direction with free sides, both by linear elasticity. Slopes are for the printed orientation under each equivalent plane or direction. The series takes at each sign the one that lowers the energy most, as if the defect could turn.", "notes": [], "host_crystal": {"space_group": "F-43m", "a_b_c_Å": {"HSE06": [5.902, 5.902, 5.902], "DD-r²SCAN": [5.892, 5.892, 5.892], "r²SCAN": [5.907, 5.907, 5.907]}, "volume_per_atom_Å3": {"HSE06": 25.7, "DD-r²SCAN": 25.57, "r²SCAN": 25.76}, "bulk_modulus_GPa": {"HSE06": 69, "DD-r²SCAN": 71, "r²SCAN": 68}, "elastic_constants_in_HSE06_GPa": {"C11": 100, "C12": 54, "C44": 47}, "band_gap_eV": {"HSE06": 1.36, "DD-r²SCAN": 1.53, "r²SCAN": 1.03}, "gap_under_pressure_meV_per_GPa": {"HSE06": 88.5, "DD-r²SCAN": 87.7, "r²SCAN": 85.5}}, "states": [{"charge": 0, "net_spin_μB": 0, "structure_in_HSE06": {"point_group_within_0.04_Å": "3m", "in_words": "One Mg has 3 P at 2.51 Å and 1 Se at 2.65 Å, and lies on a site of In, which in the perfect crystal has 4 neighbours at a mean 2.56 Å. One Se has 1 Mg at 2.65 Å and 3 In at 2.70 Å, and lies on a site of P, which in the perfect crystal has 4 neighbours at a mean 2.56 Å.", "nearest_atoms_Å": ["Se 0.77 0.77 -0.77", "Mg -0.77 -0.77 0.77", "P -2.18 -2.18 -0.75", "P 0.75 -2.18 2.18", "P -2.18 0.75 2.18", "In 2.32 2.32 0.81", "In 2.32 -0.81 -2.32", "In -0.81 2.32 -2.32"]}, "Bader_charges_and_volumes_in_HSE06": "Mg +1.60 e and 7.0 Å³; Se -1.03 e and 36.3 Å³; the perfect host's In +0.99 e and 21.4 Å³; the perfect host's P -0.99 e and 30.0 Å³", "elastic_dipole_eV": {"HSE06": [1.6, 1.6, 1.6, 0.2, 0.2, -0.2], "DD-r²SCAN": [1.6, 1.6, 1.6, 0.2, 0.2, -0.2], "r²SCAN": [1.5, 1.5, 1.5, 0.2, 0.2, -0.2]}, "relaxation_volume_Å3": {"HSE06": 3.7, "DD-r²SCAN": 3.6, "r²SCAN": 3.5}, "slopes_of_the_formation_energy": {"meV_per_%_of_biaxial_strain": {"(0 0 1), (0 1 0), (1 0 0)": {"HSE06": -15, "DD-r²SCAN": -14, "r²SCAN": -13}}, "meV_per_%_of_strain_under_uniaxial_stress": {"[1 1 0], [1 0 -1], [0 1 -1]": {"HSE06": -5, "DD-r²SCAN": -5, "r²SCAN": -5}, "[1 -1 0], [0 1 1], [1 0 1]": {"HSE06": -9, "DD-r²SCAN": -9, "r²SCAN": -9}}}}], "agreement_of_the_methods": "Each of the defect's volumes and slopes has 3 methods. Of the 3 that aren't close to zero, they agree on every sign, and their range is a median 7% of the largest size.", "series_in_HSE06": {"hydrostatic_pressure": {"volume_change_%": [-1.5, 0.0, 1.5], "pressure_GPa": [1.08, 0.0, -1.0], "band_gap_eV": [1.456, 1.364, 1.272], "charge_0": {"change_in_formation_energy_meV": [23, 0, -24], "mean_distance_from_Mg_to_its_3_nearest_P_Å": [2.494, 2.509, 2.525], "mean_distance_from_Se_to_its_1_nearest_Mg_Å": [2.633, 2.653, 2.672]}}, "biaxial_strain_on_(0 0 1)_unless_another_is_named": {"strain_%": [-2.0, -1.0, 0.0, 1.0, 2.0], "stress_GPa": [-2.05, -0.99, 0.0, 0.94, 1.82], "volume_change_per_unit_strain": 0.93, "band_gap_eV": [1.398, 1.384, 1.364, 1.24, 1.119], "charge_0": {"change_in_formation_energy_meV": [19, 12, 0, -17, -39], "mean_distance_from_Mg_to_its_3_nearest_P_Å": [2.491, 2.499, 2.509, 2.519, 2.529], "mean_distance_from_Se_to_its_1_nearest_Mg_Å": [2.63, 2.641, 2.653, 2.665, 2.678]}}, "uniaxial_stress_along_[1 1 0]_unless_another_is_named": {"strain_%": [-1.0, 0.0, 1.0], "stress_GPa": [-0.97, 0.0, 0.94], "volume_change_per_unit_strain": 0.46, "band_gap_eV": [1.339, 1.364, 1.302], "charge_0": {"direction": ["[1 1 0]", null, "[1 -1 0]"], "change_in_formation_energy_meV": [4, 0, -11], "mean_distance_from_Mg_to_its_3_nearest_P_Å": [2.506, 2.509, 2.515], "mean_distance_from_Se_to_its_1_nearest_Mg_Å": [2.643, 2.653, 2.654]}}}, "run_times": ["HSE06 relaxation and search for lower states of the perfect supercell, in the DFT code (256 atoms): 72 s on one H200.", "HSE06 relaxation and search for lower states, in the DFT code (256 atoms): 84 s on one H100.", "HSE06 relaxations and searches for lower states under strain of the perfect supercell, in the DFT code, 4 runs (256 atoms): 112 to 225 s each on one H200.", "HSE06 relaxations and searches for lower states under strain, in the DFT code (256 atoms): 622 s on one H100.", "DD-r²SCAN relaxation and search for lower states of the perfect supercell, in the DFT code (256 atoms): 83 s on one H200.", "DD-r²SCAN relaxation and search for lower states, in the DFT code (256 atoms): 120 s on one H100.", "r²SCAN relaxation and search for lower states of the perfect supercell, in the DFT code (256 atoms): 167 s on 32 vCPUs (AMD EPYC).", "r²SCAN relaxation and search for lower states, in the DFT code (256 atoms): 383 s on 32 vCPUs (AMD EPYC 9755)."]}